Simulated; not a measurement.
{"material": "P6₃/mmc Tl(10-11) on P2₁3 OsSi(100)", "family": "metals on semiconductors and insulators", "design": {"substrate": "OsSi", "film": "Tl", "fit": 1}, "method": "One abrupt interface between two stoichiometric slabs in vacuum, at 0 K, with the film strained to the substrate. Indices are on the axes of each space group's standard setting. Each crystal was relaxed beforehand in r²SCAN+rVV10 in VASP. The learned potential PET-MAD ranked its faces and endings, and with D3 chose the arrangement, and but for magnetic metals and some other magnets set the film's thinning and inner displacements and each slab's far face, which DFT holds as they are. r²SCAN+rVV10 in our DFT code (PAW, 480 eV, dipole correction) relaxed up to 6 Å on each side of the interface, and the same atoms of each slab alone, for up to three pairs of endings. The values are those of the pair with the highest work of separation less the cost of its two cuts, which is the potential's less what the bare slabs gain in DFT. Band edges are those of the unstrained bulk crystals in HSE06, plus any spin–orbit shift from r²SCAN in VASP, lined up by the atoms' potentials in each slab's middle, and followed to the interface along any field there.", "check_against_measurements": {"summary": "The barriers were compared with published measurements on 249 pairs, whatever face was measured and with a pair's two barriers related by its measured gap, and were 0.45 eV off for electrons and 0.53 for holes (root mean square), with the largest misses on wide gaps. Their differences between two substrates under one metal beat predicting none, though for electrons only narrowly without the gaps of over 5 eV, but those between two metals on one substrate didn't: they were 0.44 eV off against 0.38, though 70% of those measured at 0.2 eV or more had the right sign. The works were compared with those of 62 pairs, mostly from liquid drops on ceramics or glass and then raised by 28% (the median by which the solid metals' calculated surface energies exceed their liquids' measured surface tensions), and were 0.76 J/m² too high on average, most of all on nitrides, SiC and diamond, and their differences were worse than predicting none (1.04 against 0.54 J/m²). The dipole is unchecked. Where two metals' barriers were calculated to differ by 0.65 eV or more, the measured difference was typically a third of that, so a ranking of metals is the calculation's, and may not hold in real contacts. The 25 electron barriers that were calculated at 0.6 eV or less, with 1.5 eV or more for holes, were 0.5 eV too low on average. About a fifth of the library was added after this comparison: most of its magnets, ordered alloys and semimetals, every crystal of over 24 atoms, and those with Pr, Nd or a noble gas. Eleven electron barriers with those metals, seven of them Cr's, were then 0.77 eV off, or 0.43 without Cr on BN, which was 2.2 eV too low. Three more were stopped unfinished.", "properties": {"electron barrier": {"bar": "missed, with an error in a change of substrate of 0.63 eV, against a bar of 0.40 and 1.31 for predicting no change", "least_change_taken_as_resolved": "0.65 eV"}, "hole barrier": {"bar": "missed, with an error in a change of substrate of 0.80 eV, against a bar of 0.40 and 1.71 for predicting no change", "least_change_taken_as_resolved": "0.8 eV"}}, "failed": {"a barrier's change between two metals on one substrate": "an error of 0.44 eV, against a bar of 0.40 and 0.38 for predicting no change", "work of separation": "an error in a change of 1.04 J/m², against a bar of 0.45 and 0.54 for predicting no change"}}, "known_limit": "Against measurements of liquid metals on crystals with a gap, this method's works of separation did worse than predicting no change. They are those of ideal, clean faces, and can be many times the measured ones, above all on diamond, SiC and nitrides.", "warnings": ["Nothing tests how far the two crystals would react in time, or whether this interface could be grown. Other faces, endings or oxygen contents can give very different values."], "caution": "Some of these results are doubtful; see the notes after them.", "substrate": {"formula": "OsSi", "space_group": "P2_13", "lattice_lengths_A": [4.744, 4.744, 4.744], "face": "(100)", "cells_in_the_ending": 1, "outer_planes_before_relaxing": "OsSi, OsSi at 1.1 Å, OsSi at 2.5 Å", "on_the_relaxed_bare_face": "each element's outermost atom lies at a depth of 0.0 Å for Si and 0.1 Å for Os", "hse06_gap_eV": 0.79, "r2scan_rvv10_gap_without_spin_orbit_coupling_eV": 0.62, "spin_orbit_coupling_included": true, "bare_ionisation_energy_eV": 4.99, "bare_electron_affinity_eV": 4.2}, "film": {"formula": "Tl", "space_group": "P6_3/mmc", "lattice_lengths_A": [3.499, 3.499, 5.533], "face": "(10-11)", "cells_in_the_ending": 1, "outer_planes_before_relaxing": "Tl, Tl at 0.4 Å, Tl at 2.7 Å", "note": "The lattice lengths are the unstrained crystal's, and the bare levels the strained film's.", "bare_work_function_eV": 3.55}, "fit": "3 cells of Tl(10-11) on 3 of OsSi(100), with [2-1-1-3] along [011], in 67.5 Å² and 150 atoms; the film is strained by +3.8% and −1.8% in the plane and −1.3% along its normal", "values": {"electron_barrier_eV": 0.72, "hole_barrier_eV": 0.07, "work_of_separation_J_per_m2": 1.92, "shortest_distance_across_A": 2.71, "interface_dipole_eV": -1.37}, "standard_errors": {"electron_barrier_eV": 0.2, "hole_barrier_eV": 0.2, "interface_dipole_eV": 0.2}, "definitions": {"electron_barrier_eV": "The substrate's conduction edge less the Fermi level.", "hole_barrier_eV": "The Fermi level less the substrate's valence edge.", "work_of_separation_J_per_m2": "The energy to part the interface into two relaxed slabs, with the film still strained.", "shortest_distance_across_A": "The shortest distance between an atom of the substrate and one of the film.", "interface_dipole_eV": "How far joining raises the film's levels against the substrate's, from where a common vacuum level puts them.", "standard_errors": "Rough allowances for tied endings, a field in a slab, charge in r²SCAN's bands or a semimetal's gap on the k-mesh. They aren't statistical, and leave out the method's own error."}, "search": ["the learned potential PET-MAD, with D3's dispersion, relaxed 32 placings, and has a work of separation of 1.99 J/m² for this one", "OsSi ends, before relaxing and in one cell of its face, in OsSi, OsSi at 1.1 Å, OsSi at 2.5 Å", "Tl ends, before relaxing and in one cell of its face, in Tl, Tl at 0.4 Å, Tl at 2.7 Å"], "other_endings": [], "bonding": "shortest distance across 2.71 Å (Tl–Os, the film's atom first); contacts within 1.17 times their covalent radii and 0.7 Å of both atoms' shortest: Tl–Os 13.3 per nm² at 2.71–3.07 Å", "structure": {"cell_A": [[4.744, 4.744, 0.0], [-9.488, 4.744, 0.0], [0.0, 0.0, 50.4]], "symbols": "Os Si Si Os Os Si Si Os Os Si Si Os Os Si Si Os Os Si Si Os Os Si Si Os Os Si Si Os Os Si Si Os Os Si Si Os Os Si Si Os Os Si Si Os Os Si Si Os Os Si Si Os Os Si Si Os Os Si Si Os Os Si Si Os Os Si Si Os Os Si Si Os Os Si Si Os Os Si Si Os Os Si Si Os Os Si Si Os Os Si Si Os Os Si Si Os Os Si Si Os Os Si Si Os Os Si Si Os Os Si Si Os Os Si Si Os Os Si Si Os Tl Tl Tl Tl Tl Tl Tl Tl Tl Tl Tl Tl Tl Tl Tl Tl Tl Tl Tl Tl Tl Tl Tl Tl Tl Tl Tl Tl Tl Tl", "substrate_atoms": 120, "positions_from_the_learned_potential_A": [[-4.26, 6.71, 7.69], [-1.84, 7.57, 7.65], [-4.35, 9.06, 8.3], [-1.87, 5.22, 8.54], [-2.91, 7.7, 9.87], [-0.45, 6.68, 9.92], [-2.76, 5.18, 10.75], [-5.32, 4.16, 10.92], [-4.17, 6.52, 12.12], [-1.96, 7.53, 12.29], [-4.34, 9.08, 13.11], [-1.78, 5.34, 13.29], [-2.97, 7.71, 14.47], [-0.41, 6.71, 14.66], [-2.78, 5.15, 15.48], [-5.34, 4.15, 15.66], [-4.15, 6.52, 16.85], [-1.96, 7.53, 17.03], [-4.34, 9.08, 17.85], [-1.78, 5.34, 18.03], [-2.97, 7.71, 19.22], [-0.41, 6.71, 19.4], [-2.78, 5.15, 20.22], [-5.34, 4.15, 20.41], [-4.15, 6.52, 21.59], [-1.96, 7.53, 21.78], [-4.34, 9.08, 22.59], [-1.78, 5.34, 22.78], [-2.97, 7.71, 23.96], [-0.41, 6.71, 24.15], [-2.78, 5.15, 24.97], [-5.32, 4.15, 25.13], [-4.18, 6.52, 26.32], [-1.98, 7.54, 26.49], [-4.35, 9.06, 27.35], [-1.83, 5.34, 27.42], [-2.95, 7.63, 28.7], [-0.45, 6.73, 28.97], [-2.98, 5.23, 29.54], [-5.31, 4.34, 29.73], [0.49, 1.97, 7.69], [-6.58, 7.57, 7.65], [0.39, 4.32, 8.3], [-6.62, 5.22, 8.54], [1.84, 2.96, 9.87], [-5.19, 6.68, 9.92], [-7.5, 5.18, 10.75], [-5.32, 8.9, 10.92], [0.57, 1.78, 12.12], [2.78, 2.78, 12.29], [0.41, 4.34, 13.11], [-6.52, 5.34, 13.29], [1.78, 2.97, 14.47], [-5.15, 6.71, 14.66], [-7.53, 5.15, 15.48], [-5.34, 8.89, 15.66], [0.59, 1.78, 16.85], [2.78, 2.78, 17.03], [0.41, 4.34, 17.85], [-6.52, 5.34, 18.03], [1.78, 2.97, 19.22], [-5.15, 6.71, 19.4], [-7.53, 5.15, 20.22], [-5.34, 8.89, 20.41], [0.59, 1.78, 21.59], [2.78, 2.78, 21.78], [0.41, 4.34, 22.59], [-6.52, 5.34, 22.78], [1.78, 2.97, 23.96], [-5.15, 6.71, 24.15], [-7.53, 5.15, 24.96], [-5.32, 8.9, 25.13], [0.58, 1.78, 26.32], [2.76, 2.8, 26.5], [0.4, 4.33, 27.37], [-6.58, 5.33, 27.4], [1.8, 2.86, 28.71], [-5.21, 6.69, 28.95], [-7.67, 5.21, 29.57], [4.17, 4.35, 29.82], [0.49, 6.71, 7.69], [-1.84, 2.83, 7.65], [-4.35, 4.32, 8.3], [2.87, 5.22, 8.54], [-2.91, 2.96, 9.87], [-0.45, 1.94, 9.92], [1.98, 5.18, 10.75], [-0.57, 4.16, 10.92], [0.57, 6.52, 12.12], [-1.96, 2.78, 12.29], [-4.34, 4.34, 13.11], [2.97, 5.34, 13.29], [-2.97, 2.97, 14.47], [-0.41, 1.96, 14.66], [1.96, 5.15, 15.48], [-0.59, 4.15, 15.66], [0.59, 6.52, 16.85], [-1.96, 2.78, 17.03], [-4.34, 4.34, 17.85], [2.97, 5.34, 18.03], [-2.97, 2.97, 19.22], [-0.41, 1.96, 19.4], [1.96, 5.15, 20.22], [-0.59, 4.15, 20.41], [0.59, 6.52, 21.59], [-1.96, 2.78, 21.78], [-4.34, 4.34, 22.59], [2.97, 5.34, 22.78], [-2.97, 2.97, 23.96], [-0.41, 1.96, 24.15], [1.96, 5.15, 24.97], [-0.58, 4.15, 25.14], [0.58, 6.53, 26.32], [-1.97, 2.79, 26.5], [-4.34, 4.32, 27.35], [2.93, 5.32, 27.41], [-2.92, 2.87, 28.71], [-0.45, 1.94, 29.0], [1.81, 5.26, 29.55], [-0.54, 4.38, 29.76], [-3.92, 4.5, 42.75], [-2.15, 7.36, 42.36], [-1.65, 4.89, 40.1], [-4.62, 3.09, 39.7], [-2.51, 6.9, 37.53], [-2.37, 3.54, 37.08], [-5.01, 2.6, 34.92], [-2.96, 5.39, 34.28], [-2.48, 3.17, 31.69], [-0.27, 5.95, 32.04], [-0.76, 2.92, 42.75], [1.01, 5.78, 42.36], [1.52, 3.31, 40.1], [-1.46, 1.5, 39.7], [0.65, 5.32, 37.53], [0.79, 1.96, 37.08], [2.65, 5.65, 34.88], [0.09, 3.45, 34.25], [-0.25, 0.81, 32.26], [2.11, 3.04, 31.56], [-7.09, 6.09, 42.75], [4.17, 4.2, 42.36], [-4.81, 6.47, 40.1], [-7.78, 4.67, 39.7], [-5.68, 8.48, 37.53], [-5.53, 5.13, 37.08], [-8.06, 4.27, 34.82], [-6.06, 7.07, 34.44], [-5.68, 4.6, 32.39], [-3.57, 7.34, 31.61]], "relaxed_positions_A": [[-4.26, 6.71, 7.69], [-1.84, 7.57, 7.65], [-4.35, 9.06, 8.3], [-1.87, 5.22, 8.54], [-2.91, 7.7, 9.87], [-0.45, 6.68, 9.92], [-2.76, 5.18, 10.75], [-5.32, 4.16, 10.92], [-4.17, 6.52, 12.12], [-1.96, 7.53, 12.29], [-4.34, 9.08, 13.11], [-1.78, 5.34, 13.29], [-2.97, 7.71, 14.47], [-0.41, 6.71, 14.66], [-2.78, 5.15, 15.48], [-5.34, 4.15, 15.66], [-4.15, 6.52, 16.85], [-1.96, 7.53, 17.03], [-4.34, 9.08, 17.85], [-1.78, 5.34, 18.03], [-2.97, 7.71, 19.22], [-0.41, 6.71, 19.4], [-2.78, 5.15, 20.22], [-5.34, 4.15, 20.41], [-4.15, 6.52, 21.59], [-1.96, 7.53, 21.78], [-4.34, 9.08, 22.59], [-1.78, 5.34, 22.78], [-2.97, 7.71, 23.96], [-0.41, 6.71, 24.15], [-2.79, 5.16, 24.98], [-5.33, 4.15, 25.13], [-4.19, 6.53, 26.32], [-1.99, 7.56, 26.5], [-4.35, 9.08, 27.39], [-1.83, 5.36, 27.43], [-2.96, 7.63, 28.69], [-0.46, 6.7, 29.02], [-2.96, 5.23, 29.59], [-5.32, 4.33, 29.7], [0.49, 1.97, 7.69], [-6.58, 7.57, 7.65], [0.39, 4.32, 8.3], [-6.62, 5.22, 8.54], [1.84, 2.96, 9.87], [-5.19, 6.68, 9.92], [-7.5, 5.18, 10.75], [-5.32, 8.9, 10.92], [0.57, 1.78, 12.12], [2.78, 2.78, 12.29], [0.41, 4.34, 13.11], [-6.52, 5.34, 13.29], [1.78, 2.97, 14.47], [-5.15, 6.71, 14.66], [-7.53, 5.15, 15.48], [-5.34, 8.89, 15.66], [0.59, 1.78, 16.85], [2.78, 2.78, 17.03], [0.41, 4.34, 17.85], [-6.52, 5.34, 18.03], [1.78, 2.97, 19.22], [-5.15, 6.71, 19.4], [-7.53, 5.15, 20.22], [-5.34, 8.89, 20.41], [0.59, 1.78, 21.59], [2.78, 2.78, 21.78], [0.41, 4.34, 22.59], [-6.52, 5.34, 22.78], [1.78, 2.97, 23.96], [-5.15, 6.71, 24.15], [-7.54, 5.15, 24.98], [-5.33, 8.9, 25.14], [0.56, 1.79, 26.32], [2.75, 2.82, 26.51], [0.39, 4.34, 27.4], [-6.59, 5.34, 27.4], [1.8, 2.87, 28.71], [-5.21, 6.69, 28.99], [-7.68, 5.22, 29.61], [4.16, 4.34, 29.82], [0.49, 6.71, 7.69], [-1.84, 2.83, 7.65], [-4.35, 4.32, 8.3], [2.87, 5.22, 8.54], [-2.91, 2.96, 9.87], [-0.45, 1.94, 9.92], [1.98, 5.18, 10.75], [-0.57, 4.16, 10.92], [0.57, 6.52, 12.12], [-1.96, 2.78, 12.29], [-4.34, 4.34, 13.11], [2.97, 5.34, 13.29], [-2.97, 2.97, 14.47], [-0.41, 1.96, 14.66], [1.96, 5.15, 15.48], [-0.59, 4.15, 15.66], [0.59, 6.52, 16.85], [-1.96, 2.78, 17.03], [-4.34, 4.34, 17.85], [2.97, 5.34, 18.03], [-2.97, 2.97, 19.22], [-0.41, 1.96, 19.4], [1.96, 5.15, 20.22], [-0.59, 4.15, 20.41], [0.59, 6.52, 21.59], [-1.96, 2.78, 21.78], [-4.34, 4.34, 22.59], [2.97, 5.34, 22.78], [-2.97, 2.97, 23.96], [-0.41, 1.96, 24.15], [1.96, 5.15, 24.98], [-0.58, 4.16, 25.14], [0.57, 6.52, 26.33], [-1.98, 2.81, 26.52], [-4.35, 4.34, 27.38], [2.93, 5.34, 27.44], [-2.94, 2.88, 28.71], [-0.45, 1.94, 29.06], [1.8, 5.25, 29.61], [-0.58, 4.34, 29.74], [-3.86, 4.39, 42.73], [-2.09, 7.25, 42.35], [-1.59, 4.78, 40.08], [-4.56, 2.97, 39.68], [-2.45, 6.79, 37.51], [-2.31, 3.43, 37.06], [-4.9, 2.59, 34.89], [-2.97, 5.44, 34.38], [-2.44, 3.03, 31.69], [-0.39, 5.85, 32.07], [-0.7, 2.81, 42.73], [1.07, 5.67, 42.35], [1.58, 3.2, 40.08], [-1.4, 1.39, 39.68], [0.71, 5.2, 37.51], [0.85, 1.85, 37.06], [2.77, 5.56, 34.96], [0.11, 3.47, 34.29], [-0.27, 0.74, 32.32], [2.18, 2.94, 31.59], [-7.03, 5.97, 42.73], [4.23, 4.09, 42.35], [-4.75, 6.36, 40.08], [-7.72, 4.56, 39.68], [-5.62, 8.37, 37.51], [-5.48, 5.01, 37.06], [-8.01, 4.18, 34.83], [-6.09, 7.02, 34.51], [-5.59, 4.61, 32.38], [-3.52, 7.38, 31.62]], "largest_force_eV_per_A": 0.037}, "notes_on_the_results": {"warnings": ["Alone, the slab of OsSi has states deep in its gap, as a face that isn't fully reconstructed does. Its bare levels, the dipole and the work may therefore be far from a real surface's, and so may the line-up where the crystals hardly bond.", "The Fermi level has reached r²SCAN's own valence band, whose carriers hold it back, so the barriers are less sure. The edges are read just behind the relaxed atoms.", "The joined cell has rearranged, moving an atom of Tl in Tl by 1.5 Å, and another search could end elsewhere."]}, "run_times": ["structure search with the learned potential PET-MAD and D3 (150 atoms): 252 s on 16 vCPUs (AMD EPYC).", "r²SCAN+rVV10 potentials and edges of a bulk crystal in our DFT code (8 atoms): 5 s on 16 vCPUs (AMD EPYC).", "HSE06 band edges of a bulk crystal in our DFT code (8 atoms): 7 s on 16 vCPUs (AMD EPYC).", "r²SCAN+rVV10 relaxation of a slab in our DFT code, 3 runs (30 to 150 atoms): 35 to 376 s each on 16 vCPUs (AMD EPYC).", "r²SCAN+rVV10 single point of a slab in our DFT code (150 atoms): 246 s on 60 vCPUs (Intel Xeon).", "r²SCAN+rVV10 single point of a slab in our DFT code, 2 runs (30 to 120 atoms): 52 to 327 s each on 16 vCPUs (Intel Xeon)."]}